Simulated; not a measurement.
{"formula": "LiBa3NbO6", "space_group": "R-3c", "property": "orbital make-up of the electronic states", "method": {"name": "r²SCAN, with Löwdin's projections of the states", "program": "our DFT code", "known_error": "In our tests on 61 crystals, our DFT code and VASP agreed within 0.05 eV on a centre and 1 point on a share nine times in ten, but another choice of orbitals often changes a share by 10 to 60% of itself, and typically moves a centre by 0.1 eV, or by 0.3 for an early metal's d and 0.7 for a metal's p."}, "notes": ["Our DFT code projects the states on free atoms' orbitals, made orthogonal by Löwdin's method, and our own script averages over energy, so counts and shares are approximate.", "A shell's centre is the mean energy of the middle 80% of its filled states, over all its element's atoms, and its marks are the means around their 10% and 90% points. Its count includes its share of the bonds, so a formally empty shell has one too.", "What a shell has below the lowest energy that is counted, as in the 2s bands of N, O and F, is left out, so its count can be short.", "Energies are from the valence-band top, and states are counted down to −12 eV, or −17 for Ba 5p. A shell may have gaps between its marks, so its centre is a mean and needn't be a level. Weight in a distant band can pull a mark far out, and the centre too.", "The shares of the highest filled and the lowest empty state are means over any states that are degenerate with them. Those within 0.3 eV can differ, since a flatter band nearby can outweigh that state.", "The rest of the states lies in shells that aren't named, such as most elements' outer s, or in no orbital, as between the atoms. Most metals' empty p shells aren't projected on, so their neighbours' counts and shares take in part of that weight.", "The empty d shell of Ba is projected on for the shares, and not for the counts.", "The d shell of Ba is wide enough to take in part of the neighbours' states, so its weight in the filled states can be too high.", "These states are calculated without spin–orbit coupling, which would split Ba 5p.", "The remaining notes are on the crystal's structure and ground state.", "In a wide-gap oxide of Ti, V, Nb, Ta, Mo or W, the gap in r²SCAN is typically 0 to 15% below the measured edge of absorption, by our tests."], "values": {"filled_shells": {"Ba 5p": {"electrons_per_atom": 5.9, "centre_eV": -10.52, "lower_mark_eV": -10.9, "upper_mark_eV": -9.4}, "Nb 4d": {"electrons_per_atom": 2.6, "centre_eV": -2.9, "lower_mark_eV": -3.8, "upper_mark_eV": -2.3}, "O 2p": {"electrons_per_atom": 5.2, "centre_eV": -1.38, "lower_mark_eV": -3.0, "upper_mark_eV": -0.2}}, "shares_within_0.3_eV_of_the_valence_band_top_percent": {"O 2p": 94, "Ba 5d": 3, "the rest": 4}, "shares_within_0.3_eV_of_the_conduction_band_bottom_percent": {"Nb 4d": 41, "Ba 5d": 40, "O 2p": 12, "the rest": 7}, "shares_of_the_highest_filled_state_percent": {"O 2p": 96, "Ba 5d": 1, "the rest": 3}, "shares_of_the_lowest_empty_state_percent": {"Ba 5d": 46, "Nb 4d": 37, "O 2p": 9, "the rest": 7}}, "structure": {"cell": {"a": 10.324, "c": 11.508}, "sites": [["Li", "6a", 0, 0, 0.25], ["Ba", "18e", 0.3529, 0, 0.25], ["Nb", "6b", 0, 0, 0], ["O", "36f", 0.0205, 0.1665, 0.3971]], "relaxed_in": "r²SCAN", "starting_structure": "a guess, made by putting other elements into another crystal's structure, and relaxing or resizing it with learned potentials"}, "ground_state": {"method": "r²SCAN", "program": "our DFT code", "energy_above_hull_meV_per_atom": 0, "magnetic_order": "none"}, "notes_on_the_results": {"notes": ["The highest energy at which Ba 5p holds most of the states is −10.04 eV, and the next band begins 6.65 eV above that."]}, "run_times": {"this_property": ["Our DFT code, r²SCAN single point with density of states, 2 runs (22 atoms, 4×4×4 k-mesh, 8×8×8 k-mesh for the density of states): 31 to 33 s each on 16 vCPUs (Intel Xeon).", "Of these, the runs added for the analysis of the shells (methods run: r²SCAN) used 8.3 vCPU-minutes.", "Of these, the runs added for the analysis of the band edges (methods run: r²SCAN) used 8.8 vCPU-minutes.", "A calculation may also rest on runs that weren't added for it."]}}